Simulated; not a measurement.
{"material": "I-42d AgInS₂(101) on P-4m2 InGaSb₂(100) [zincblende (110)]", "family": "junctions of semiconductors and insulators", "design": {"substrate": "InGaSb2", "film": "AgInS2", "fit": 1}, "method": "One abrupt interface between two stoichiometric slabs in vacuum, at 0 K, with the film strained to the substrate. Indices are on the axes of each space group's standard setting. Each crystal was relaxed beforehand in r²SCAN+rVV10 in VASP. The learned potential PET-MAD ranked its faces and endings, and with D3 chose the arrangement, and but for magnetic metals and some other magnets set the film's thinning and inner displacements and each slab's far face, which DFT holds as they are. r²SCAN+rVV10 in our DFT code (PAW, 480 eV, dipole correction) relaxed up to 6 Å on each side of the interface, and the same atoms of each slab alone, for up to three pairs of endings. The values are those of the pair with the highest work of separation less the cost of its two cuts, which is the potential's less what the bare slabs gain in DFT. Band edges are those of the unstrained bulk crystals in HSE06, plus any spin–orbit shift from r²SCAN in VASP, lined up by the atoms' potentials in each slab's middle, and followed to the interface along any field there.", "check_against_measurements": {"summary": "The valence offsets were compared with published measurements on 103 pairs, whatever face was measured, and the conduction offsets on 40, many of them derived from measured gaps. They were 0.91 and 0.93 eV off (root mean square). Half of the valence offsets were within 0.38 eV, but 19 missed by over 1 eV, and the worst by 3.9 eV. Sorted afterwards, those with a face that is said to be made neutral by a partly filled plane, or with a warning of a field, did no better than predicting no change, and those with a gap of over 6 eV were about 1.2 eV off. The work and the dipole are unchecked. About a fifth of the library was added after this comparison: most of its magnets, ordered alloys and semimetals, every crystal of over 24 atoms, and those with Pr, Nd or a noble gas.", "properties": {"valence offset": {"bar": "missed, with a mean error in a change of 0.92 eV, against a bar of 0.35 and 1.76 for predicting no change", "least_change_taken_as_resolved": "0.95 eV"}, "conduction offset": {"bar": "missed, with a mean error in a change of 0.70 eV, against a bar of 0.35 and 1.42 for predicting no change", "least_change_taken_as_resolved": "0.95 eV"}}}, "known_limit": "Our DFT code often warns that a k-mesh, which is shifted off Γ, lacks the crystal's symmetry. For 107 bulk crystals with that warning, the HSE06 gaps were within 0.1 eV of VASP's. Its effect on the slabs is untested.", "warnings": ["Under this face, InGaSb₂'s ordered cell has planes with unlike shares of In and Ga, where a random alloy's are alike. So its bare levels and the values belong to this ordering and ending, and needn't be the alloy's.", "InGaSb₂ is a small ordered cell, which stands for a crystal whose mixed atoms are usually disordered. Its gap and band edges may differ from a random one's by a few tenths of an eV.", "Nothing tests how far the two crystals would react in time, or whether this interface could be grown. Other faces, endings or oxygen contents can give very different values."], "caution": "Some of these results are doubtful; see the notes after them.", "substrate": {"formula": "InGaSb2", "space_group": "P-4m2", "lattice_lengths_A": [4.445, 4.445, 6.388], "face": "(100)", "cells_in_the_ending": 1, "outer_planes_before_relaxing": "InSb, GaSb at 2.2 Å", "on_the_relaxed_bare_face": "each element's outermost atom lies at a depth of 0.0 Å for Sb, 0.7 Å for In and 2.4 Å for Ga", "hse06_gap_eV": 0.11, "r2scan_rvv10_gap_without_spin_orbit_coupling_eV": 0.06, "spin_orbit_coupling_included": true, "bare_ionisation_energy_eV": 4.43, "bare_electron_affinity_eV": 4.32}, "film": {"formula": "AgInS2", "space_group": "I-42d", "lattice_lengths_A": [5.877, 5.877, 11.228], "face": "(101)", "cells_in_the_ending": 1, "outer_planes_before_relaxing": "S, In at 0.6 Å, S at 1.2 Å, In at 1.9 Å", "on_the_relaxed_bare_face": "each element's outermost atom lies at a depth of 0.0 Å for S, 1.2 Å for In and 3.0 Å for Ag", "note": "The lattice lengths are the unstrained crystal's, and the bare levels the strained film's.", "hse06_gap_eV": 1.45, "r2scan_rvv10_gap_without_spin_orbit_coupling_eV": 0.78, "spin_orbit_coupling_included": true, "bare_ionisation_energy_eV": 6.42, "bare_electron_affinity_eV": 4.97}, "fit": "3 cells of AgInS₂(101) on 4 of InGaSb₂(100), with [1-3-1] along [021], in 113.6 Å² and 200 atoms; the film is strained by +0.8% and +0.8% in the plane and −1.0% along its normal", "values": {"valence_offset_eV": -1.15, "conduction_offset_eV": 0.19, "work_of_separation_J_per_m2": 0.74, "shortest_distance_across_A": 2.56, "interface_dipole_eV": 0.84, "alignment": "straddling (type I), with the lower conduction edge in InGaSb₂ and the higher valence edge in InGaSb₂"}, "standard_errors": {"work_of_separation_J_per_m2": 0.02, "valence_offset_eV": 0.02, "conduction_offset_eV": 0.02, "interface_dipole_eV": 0.1, "shortest_distance_across_A": 0.02}, "definitions": {"valence_offset_eV": "The film's valence edge less the substrate's.", "conduction_offset_eV": "The film's conduction edge less the substrate's.", "work_of_separation_J_per_m2": "The energy to part the interface into two relaxed slabs, with the film still strained.", "shortest_distance_across_A": "The shortest distance between an atom of the substrate and one of the film.", "interface_dipole_eV": "How far joining raises the film's levels against the substrate's, from where a common vacuum level puts them.", "standard_errors": "Rough allowances for tied endings, a field in a slab, charge in r²SCAN's bands or a semimetal's gap on the k-mesh. They aren't statistical, and leave out the method's own error."}, "search": ["the learned potential PET-MAD, with D3's dispersion, relaxed 64 placings of 4 pairs of endings, and has a work of separation of 0.67 J/m² for this one", "InGaSb₂ ends, before relaxing and in one cell of its face, in InSb, GaSb at 2.2 Å", "AgInS₂ ends, before relaxing and in one cell of its face, in S, In at 0.6 Å, S at 1.2 Å, In at 1.9 Å", "InGaSb₂'s indices are on its ordered cell's axes, and its (100) is the (110) face of its parent zincblende"], "other_endings": ["in the same DFT with AgInS₂ ending in Ag, S at 0.7 Å, Ag at 1.3 Å, S at 2.0 Å, which ranks 0.04 J/m² behind: valence offset −1.19 eV, conduction offset +0.15 eV, dipole +0.65 eV and work of separation 0.69 J/m², with a bare ionisation energy of 6.27 eV for AgInS₂ and S–In nearest across (its joined cell's furthest atom, of Ag, moved 0.90 Å)", "in the same DFT with InGaSb₂ ending in GaSb, InSb at 2.2 Å and AgInS₂ ending in Ag, S at 0.7 Å, Ag at 1.3 Å, S at 2.0 Å, which ranks 0.08 J/m² behind: valence offset −1.23 eV, conduction offset +0.11 eV, dipole +0.45 eV and work of separation 0.65 J/m², with a bare ionisation energy of 4.58 eV for InGaSb₂, a bare ionisation energy of 6.27 eV for AgInS₂ and S–Ga nearest across (its joined cell's furthest atom, of Ag, moved 1.05 Å)", "another pair of endings ties with the first, in this ranking or in the potential's alone, so its values could have come first"], "bonding": "shortest distance across 2.56 Å (S–In, the film's atom first); contacts within 1.17 times their covalent radii and 0.7 Å of both atoms' shortest: S–In 3.5 per nm² at 2.56–2.71 Å, In–Sb 2.6 per nm² at 2.79–2.91 Å", "structure": {"cell_A": [[8.889, 6.388, 0.0], [-8.889, 6.388, 0.0], [0.0, 0.0, 60.48]], "symbols": "Ga Sb In Sb Ga Sb In Sb Ga Sb In Sb Ga Sb In Sb Ga Sb In Sb Ga Sb In Sb Ga Sb In Sb Ga Sb In Sb Ga Sb In Sb Ga Sb In Sb Ga Sb In Sb Ga Sb In Sb Ga Sb In Sb Ga Sb In Sb Ga Sb In Sb Ga Sb In Sb Ga Sb In Sb Ga Sb In Sb Ga Sb In Sb Ga Sb In Sb Ag S Ag S In S In S Ag S Ag S In S In S Ag S Ag S In S In S Ag S Ag S In S In S Ag S Ag S In S In S Ag S Ag S In S In S Ag S Ag S In S In S Ag S Ag S In S In S Ag S Ag S In S In S Ag S Ag S In S In S Ag S Ag S In S In S Ag S Ag S In S In S Ag S Ag S In S In S Ag S Ag S In S In S Ag S Ag S In S In S", "substrate_atoms": 80, "positions_from_the_learned_potential_A": [[-2.23, 9.15, 7.71], [-4.45, 7.95, 6.85], [-4.44, 6.47, 9.28], [-2.22, 11.12, 9.44], [-2.22, 9.58, 11.61], [-4.44, 8.1, 11.61], [-4.44, 6.39, 13.83], [-2.22, 11.07, 13.83], [-2.22, 9.58, 16.06], [-4.44, 8.1, 16.06], [-4.44, 6.39, 18.28], [-2.22, 11.07, 18.28], [-2.22, 9.58, 20.5], [-4.44, 8.1, 20.5], [-4.47, 6.36, 22.71], [-2.2, 11.09, 22.67], [-2.15, 9.61, 24.87], [-4.4, 8.19, 24.83], [-4.47, 6.46, 26.98], [-2.06, 11.29, 26.9], [2.22, 2.76, 7.71], [-0.0, 1.56, 6.85], [0.0, 0.08, 9.28], [2.22, 4.74, 9.44], [2.22, 3.19, 11.61], [-0.0, 1.71, 11.61], [0.0, 0.0, 13.83], [2.22, 4.68, 13.83], [2.22, 3.19, 16.06], [-0.0, 1.71, 16.06], [0.0, 0.0, 18.28], [2.22, 4.68, 18.28], [2.22, 3.19, 20.5], [-0.0, 1.71, 20.5], [-8.86, 6.39, 22.7], [2.2, 4.78, 22.63], [2.24, 3.19, 24.72], [-0.02, 1.81, 24.83], [-8.65, 6.52, 27.01], [2.29, 4.58, 26.97], [2.22, 9.15, 7.71], [-0.0, 7.95, 6.85], [0.0, 6.47, 9.28], [2.22, 11.12, 9.44], [2.22, 9.58, 11.61], [-0.0, 8.1, 11.61], [0.0, 6.39, 13.83], [2.22, 11.07, 13.83], [2.22, 9.58, 16.06], [-0.0, 8.1, 16.06], [0.0, 6.39, 18.28], [2.22, 11.07, 18.28], [2.22, 9.58, 20.5], [-0.0, 8.1, 20.5], [-0.04, 6.48, 22.84], [2.2, 11.02, 22.73], [2.21, 9.73, 25.08], [0.01, 8.07, 25.22], [-0.12, 5.99, 27.3], [2.25, 11.09, 27.37], [-2.23, 2.76, 7.71], [4.44, 7.95, 6.85], [4.45, 6.47, 9.28], [-2.22, 4.74, 9.44], [-2.22, 3.19, 11.61], [4.44, 8.1, 11.61], [4.44, 6.39, 13.83], [-2.22, 4.68, 13.83], [-2.22, 3.19, 16.06], [4.44, 8.1, 16.06], [4.44, 6.39, 18.28], [-2.22, 4.68, 18.28], [-2.22, 3.19, 20.5], [4.44, 8.1, 20.5], [4.45, 6.42, 22.76], [-2.22, 4.69, 22.72], [-2.35, 3.13, 24.89], [4.34, 8.07, 25.02], [4.44, 6.37, 27.32], [-2.48, 4.5, 27.17], [4.41, 6.39, 53.02], [-3.27, 4.94, 53.63], [1.25, 9.97, 52.27], [0.21, 7.6, 51.94], [-4.29, 5.55, 51.51], [3.16, 10.04, 50.73], [4.51, 8.05, 50.1], [3.02, 6.18, 49.52], [1.52, 10.6, 48.84], [-0.0, 8.68, 48.18], [1.53, 6.75, 47.52], [-5.86, 4.76, 46.85], [4.51, 9.25, 46.24], [3.12, 7.31, 45.6], [-7.35, 5.36, 44.97], [-2.89, 3.46, 44.36], [1.52, 7.86, 43.69], [-5.93, 5.93, 43.02], [-4.4, 4.0, 42.36], [3.03, 8.4, 41.7], [4.51, 6.51, 41.08], [-2.81, 4.56, 40.45], [1.54, 9.0, 39.81], [0.08, 7.1, 39.2], [-4.41, 5.11, 38.53], [2.96, 9.57, 37.87], [4.49, 7.64, 37.21], [-2.89, 5.66, 36.54], [1.54, 10.15, 35.93], [0.15, 8.2, 35.29], [1.54, 6.25, 34.66], [-5.87, 4.37, 34.04], [4.52, 8.83, 33.36], [2.93, 6.93, 32.72], [1.42, 11.09, 32.03], [-2.68, 2.96, 31.54], [1.67, 7.48, 30.67], [-5.6, 5.29, 30.38], [-3.95, 3.63, 29.52], [3.4, 8.05, 28.95], [-7.44, 6.39, 53.02], [2.66, 4.94, 53.63], [-1.72, 3.59, 52.27], [6.14, 7.6, 51.94], [1.64, 5.55, 51.51], [0.2, 3.65, 50.73], [1.55, 1.67, 50.1], [0.05, 12.57, 49.52], [-1.44, 4.22, 48.84], [-2.97, 2.29, 48.18], [7.45, 6.75, 47.52], [0.07, 4.76, 46.85], [1.54, 2.87, 46.24], [0.15, 0.92, 45.6], [-1.42, 5.36, 44.97], [3.04, 3.46, 44.36], [-1.44, 1.47, 43.69], [-0.0, 5.93, 43.02], [1.53, 4.0, 42.36], [0.07, 2.01, 41.7], [-7.35, 6.51, 41.08], [3.12, 4.56, 40.45], [-1.42, 2.61, 39.81], [6.0, 7.1, 39.2], [1.52, 5.11, 38.53], [-0.0, 3.18, 37.87], [1.53, 1.25, 37.21], [3.03, 5.66, 36.54], [-1.42, 3.76, 35.93], [6.08, 8.2, 35.29], [7.47, 6.25, 34.66], [0.03, 4.41, 34.01], [1.41, 2.37, 33.49], [0.07, 0.35, 32.75], [-1.38, 5.13, 31.93], [2.92, 2.86, 31.42], [7.41, 7.27, 30.91], [0.21, 5.6, 29.97], [1.6, 3.44, 29.42], [-0.19, 1.73, 28.95], [-1.51, 6.39, 53.02], [-0.3, 11.33, 53.63], [4.21, 3.59, 52.27], [-5.71, 7.6, 51.94], [7.56, 5.55, 51.51], [-2.76, 10.04, 50.73], [-1.42, 8.05, 50.1], [-2.91, 6.18, 49.52], [4.48, 4.22, 48.84], [2.96, 2.29, 48.18], [-4.4, 6.75, 47.52], [6.0, 4.76, 46.85], [-1.42, 9.25, 46.24], [-2.81, 7.31, 45.6], [4.51, 5.36, 44.97], [0.08, 9.85, 44.36], [-4.41, 7.86, 43.69], [5.92, 5.93, 43.02], [-1.44, 10.39, 42.36], [-2.89, 8.4, 41.7], [-1.42, 6.51, 41.08], [0.15, 10.95, 40.45], [-4.38, 9.0, 39.81], [-5.85, 7.1, 39.2], [-1.44, 11.5, 38.53], [-2.97, 9.57, 37.87], [-1.44, 7.64, 37.21], [0.07, 12.04, 36.54], [4.51, 3.76, 35.93], [-5.77, 8.2, 35.29], [-4.38, 6.25, 34.66], [-2.86, 10.71, 34.06], [-1.14, 8.95, 33.22], [-2.87, 6.99, 32.83], [4.27, 4.82, 32.29], [-0.01, 9.31, 30.98], [-4.43, 7.34, 30.96], [5.86, 5.46, 30.37], [-1.82, 9.93, 29.31], [-3.11, 7.77, 28.93]], "relaxed_positions_A": [[-2.23, 9.15, 7.71], [-4.45, 7.95, 6.85], [-4.44, 6.47, 9.28], [-2.22, 11.12, 9.44], [-2.22, 9.58, 11.61], [-4.44, 8.1, 11.61], [-4.44, 6.39, 13.83], [-2.22, 11.07, 13.83], [-2.22, 9.58, 16.06], [-4.44, 8.1, 16.06], [-4.44, 6.39, 18.28], [-2.22, 11.07, 18.28], [-2.22, 9.58, 20.5], [-4.44, 8.1, 20.5], [-4.46, 6.36, 22.71], [-2.2, 11.09, 22.67], [-2.15, 9.6, 24.85], [-4.4, 8.19, 24.84], [-4.48, 6.46, 27.0], [-2.05, 11.29, 26.89], [2.22, 2.76, 7.71], [-0.0, 1.56, 6.85], [0.0, 0.08, 9.28], [2.22, 4.74, 9.44], [2.22, 3.19, 11.61], [0.0, 1.71, 11.61], [0.0, 0.0, 13.83], [2.22, 4.68, 13.83], [2.22, 3.19, 16.06], [0.0, 1.71, 16.06], [0.0, 0.0, 18.28], [2.22, 4.68, 18.28], [2.22, 3.19, 20.5], [0.0, 1.71, 20.5], [-8.86, 6.38, 22.71], [2.2, 4.78, 22.63], [2.24, 3.2, 24.72], [-0.02, 1.82, 24.83], [-8.64, 6.54, 27.0], [2.29, 4.58, 26.98], [2.22, 9.15, 7.71], [-0.0, 7.95, 6.85], [0.0, 6.47, 9.28], [2.22, 11.12, 9.44], [2.22, 9.58, 11.61], [0.0, 8.1, 11.61], [0.0, 6.39, 13.83], [2.22, 11.07, 13.83], [2.22, 9.58, 16.06], [0.0, 8.1, 16.06], [0.0, 6.39, 18.28], [2.22, 11.07, 18.28], [2.22, 9.58, 20.5], [0.0, 8.1, 20.5], [-0.04, 6.48, 22.85], [2.21, 11.02, 22.73], [2.2, 9.74, 25.08], [0.01, 8.07, 25.23], [-0.12, 6.01, 27.33], [2.24, 11.08, 27.37], [-2.23, 2.76, 7.71], [4.44, 7.95, 6.85], [4.45, 6.47, 9.28], [-2.22, 4.74, 9.44], [-2.22, 3.19, 11.61], [4.44, 8.1, 11.61], [4.44, 6.39, 13.83], [-2.22, 4.68, 13.83], [-2.22, 3.19, 16.06], [4.44, 8.1, 16.06], [4.44, 6.39, 18.28], [-2.22, 4.68, 18.28], [-2.22, 3.19, 20.5], [4.44, 8.1, 20.5], [4.46, 6.42, 22.76], [-2.22, 4.69, 22.73], [-2.35, 3.13, 24.9], [4.33, 8.06, 25.03], [4.46, 6.35, 27.34], [-2.48, 4.51, 27.17], [4.41, 6.39, 53.03], [-3.27, 4.94, 53.64], [1.25, 9.98, 52.28], [0.21, 7.6, 51.95], [-4.29, 5.55, 51.52], [3.16, 10.04, 50.74], [4.51, 8.05, 50.11], [3.02, 6.18, 49.53], [1.52, 10.61, 48.85], [-0.0, 8.68, 48.19], [1.53, 6.75, 47.53], [-5.86, 4.76, 46.86], [4.51, 9.25, 46.24], [3.11, 7.31, 45.61], [-7.35, 5.36, 44.98], [-2.89, 3.46, 44.37], [1.52, 7.86, 43.69], [-5.93, 5.93, 43.03], [-4.4, 4.0, 42.37], [3.03, 8.4, 41.7], [4.51, 6.51, 41.09], [-2.81, 4.56, 40.45], [1.54, 9.0, 39.82], [0.07, 7.1, 39.21], [-4.41, 5.11, 38.54], [2.96, 9.57, 37.88], [4.49, 7.64, 37.22], [-2.89, 5.66, 36.55], [1.54, 10.15, 35.93], [0.15, 8.2, 35.3], [1.54, 6.25, 34.67], [-5.88, 4.37, 34.05], [4.52, 8.83, 33.36], [2.93, 6.93, 32.73], [1.41, 11.1, 32.03], [-2.69, 2.97, 31.53], [1.68, 7.48, 30.67], [-5.6, 5.29, 30.39], [-3.95, 3.62, 29.51], [3.4, 8.05, 28.94], [-7.44, 6.39, 53.03], [2.66, 4.94, 53.64], [-1.72, 3.59, 52.28], [6.14, 7.6, 51.95], [1.63, 5.55, 51.52], [0.2, 3.66, 50.74], [1.55, 1.67, 50.11], [0.05, 12.57, 49.53], [-1.44, 4.22, 48.85], [-2.97, 2.29, 48.19], [7.45, 6.75, 47.53], [0.07, 4.76, 46.86], [1.54, 2.87, 46.24], [0.15, 0.92, 45.61], [-1.42, 5.36, 44.98], [3.04, 3.46, 44.37], [-1.44, 1.47, 43.69], [-0.0, 5.93, 43.03], [1.53, 4.0, 42.37], [0.07, 2.02, 41.7], [-7.35, 6.51, 41.09], [3.11, 4.56, 40.45], [-1.42, 2.61, 39.82], [6.0, 7.1, 39.21], [1.52, 5.11, 38.54], [-0.0, 3.18, 37.88], [1.53, 1.25, 37.22], [3.03, 5.66, 36.55], [-1.42, 3.76, 35.93], [6.08, 8.2, 35.3], [7.47, 6.25, 34.67], [0.03, 4.41, 34.02], [1.43, 2.38, 33.48], [0.07, 0.36, 32.76], [-1.36, 5.14, 31.94], [2.92, 2.87, 31.42], [7.41, 7.27, 30.91], [0.23, 5.58, 29.97], [1.6, 3.43, 29.43], [-0.2, 1.75, 28.95], [-1.52, 6.39, 53.03], [-0.3, 11.33, 53.64], [4.21, 3.59, 52.28], [-5.72, 7.6, 51.95], [7.56, 5.55, 51.52], [-2.77, 10.04, 50.74], [-1.42, 8.05, 50.11], [-2.91, 6.18, 49.53], [4.48, 4.22, 48.85], [2.96, 2.29, 48.19], [-4.4, 6.75, 47.53], [6.0, 4.76, 46.86], [-1.42, 9.25, 46.24], [-2.81, 7.31, 45.61], [4.51, 5.36, 44.98], [0.07, 9.85, 44.37], [-4.41, 7.86, 43.69], [5.92, 5.93, 43.03], [-1.44, 10.39, 42.37], [-2.89, 8.4, 41.7], [-1.42, 6.51, 41.09], [0.15, 10.95, 40.45], [-4.38, 9.0, 39.82], [-5.85, 7.1, 39.21], [-1.44, 11.5, 38.54], [-2.97, 9.57, 37.88], [-1.44, 7.64, 37.22], [0.07, 12.04, 36.55], [4.51, 3.76, 35.93], [-5.77, 8.2, 35.3], [-4.38, 6.25, 34.67], [-2.86, 10.72, 34.07], [-1.15, 8.94, 33.23], [-2.87, 6.98, 32.84], [4.31, 4.84, 32.25], [-0.01, 9.3, 30.99], [-4.42, 7.34, 30.97], [5.86, 5.47, 30.34], [-1.81, 9.92, 29.31], [-3.11, 7.79, 28.93]], "largest_force_eV_per_A": 0.022}, "notes_on_the_results": {"warnings": ["r²SCAN inverts InGaSb₂'s bands, at least with spin–orbit coupling, so its shifts are those of its p and s levels at Γ, which were told apart once beforehand. Its edges are less sure for that."]}, "run_times": ["structure search with the learned potential PET-MAD and D3 (200 atoms): 587 s on 16 vCPUs (AMD EPYC).", "r²SCAN+rVV10 potentials and edges of a bulk crystal in our DFT code, 2 runs (4 to 8 atoms): 4 to 7 s each on 16 vCPUs (AMD EPYC).", "HSE06 band edges of a bulk crystal in our DFT code, 2 runs (4 to 8 atoms): 6 to 20 s each on 16 vCPUs (AMD EPYC).", "r²SCAN+rVV10 relaxation of a slab in our DFT code, 7 runs (80 to 200 atoms): 63 to 564 s each on 16 vCPUs (AMD EPYC, Intel Xeon).", "r²SCAN+rVV10 single point of a slab in our DFT code, 7 runs (80 to 200 atoms): 47 to 258 s each on 16 vCPUs (AMD EPYC, Intel Xeon)."]}